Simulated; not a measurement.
{"series": "Adsorption of oxidants on hydroxylated monoclinic ZrO₂(001), with 7.5 bridging OH per nm²", "what_changes": "the oxidant", "about": "These values are gathered from the members' own records, and the series may have further members that aren't given here. A pair of members is compared in the methods that have both. The methods disagree on it if two put it in opposite orders, each by more than any stated margin, and it's otherwise too close to tell if one is within that margin. Signs are counted likewise. A percentage is null where the mean size is within the margin. Agreement between methods doesn't show that they're right.", "quantities": [{"quantity": "adsorption energy, in eV", "methods_and_checks": ["Plane-wave PAW DFT, with one adsorbate in a periodic slab's cell. A learned potential proposed the poses, r²SCAN+rVV10 relaxed the best, and the other functionals took its lowest structure, which they relaxed again on metals and left as it was elsewhere, so another form may be lower in them. Each value is for the lowest structure found in which the adsorbate stays whole, counted from the clean slab and the free adsorbate, and is negative for binding. A member that reacted in every start, or in effect in its lowest structure, is missing. Reactions weren't searched for and no barrier was calculated, so a member with no remark on a lower product may be only metastable too. Members can also differ in their cell, as each one's coverage shows, and unlike surfaces in their slab's thickness and in how fully they're ended."], "members": [{"member": "H2O", "note": "0.9 per nm²; O bonded to the surface's Zr at 2.38 Å, hydrogen-bonded; its class is unchecked against measurements", "r²SCAN+rVV10": -0.94, "rev-vdW-DF2": -0.8, "RPBE-D3": -0.69, "HSE06-D3": -0.82, "ωB97M-V": -0.91}, {"member": "O2", "note": "0.9 per nm²; O partly bonded to the surface's Zr at 3.02 Å; its class is unchecked against measurements", "r²SCAN+rVV10": -0.22, "rev-vdW-DF2": -0.14, "RPBE-D3": -0.09, "HSE06-D3": -0.14, "ωB97M-V": -0.19}, {"member": "O3", "note": "0.9 per nm²; O bonded to the surface's Zr at 2.47 Å, hydrogen-bonded; its class is unchecked against measurements", "r²SCAN+rVV10": -0.64, "rev-vdW-DF2": -0.55, "RPBE-D3": -0.35, "HSE06-D3": -0.3, "ωB97M-V": -0.31}], "agreement": {"margin": 0.05, "all methods": {"on_each_member's_sign": {"agree": 3, "disagree": 0}, "on_each_pair's_order": {"agree": 3, "disagree": 0}}, "rev-vdW-DF2 against r²SCAN+rVV10": {"on_each_member's_sign": {"agree": 3, "disagree": 0}, "on_each_pair's_order": {"agree": 3, "disagree": 0}, "mean_difference": 0.103, "mean_absolute_difference_as_percent_of_the_mean_size": 17.2, "mean_absolute_difference_in_changes_between_members_as_percent_of_their_mean_size": 8.3}, "RPBE-D3 against r²SCAN+rVV10": {"on_each_member's_sign": {"agree": 3, "disagree": 0}, "on_each_pair's_order": {"agree": 3, "disagree": 0}, "mean_difference": 0.223, "mean_absolute_difference_as_percent_of_the_mean_size": 37.2, "mean_absolute_difference_in_changes_between_members_as_percent_of_their_mean_size": 22.2}, "HSE06-D3 against r²SCAN+rVV10": {"on_each_member's_sign": {"agree": 3, "disagree": 0}, "on_each_pair's_order": {"agree": 3, "disagree": 0}, "mean_difference": 0.18, "mean_absolute_difference_as_percent_of_the_mean_size": 30.0, "mean_absolute_difference_in_changes_between_members_as_percent_of_their_mean_size": 36.1}, "ωB97M-V against r²SCAN+rVV10": {"on_each_member's_sign": {"agree": 3, "disagree": 0}, "on_each_pair's_order": {"agree": 3, "disagree": 0}, "mean_difference": 0.13, "mean_absolute_difference_as_percent_of_the_mean_size": 21.7, "mean_absolute_difference_in_changes_between_members_as_percent_of_their_mean_size": 41.7}}}]}